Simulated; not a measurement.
{"property": "segregation of a dopant, solute or vacancy to a planar fault", "host": "CdTe", "host_structure": "zinc-blende", "fault": "coherent twin boundary on (1 1 1)", "guest": "Li on a site of Cd, at a charge of −1", "series": ["Guests on sites of Cd at the coherent twin boundary on (1 1 1) in zinc-blende CdTe"], "definition": "A segregation energy is that of the cell with the guest at a site, less that with it at the reference, 9.0 Å from the fault's middle. A negative one means that the fault binds the guest. The twin is a rotated one, which keeps the crystal's polarity. The cell has a uniform background of opposite charge, and no free carriers. The record is for this charge alone, which needn't be the stable one. The fault is polar: in r²SCAN an electron's potential energy steps by +0.008 eV across it, as the height rises towards the cation face. So a negative guest lies 0.008 eV higher anywhere above the fault, until free carriers screen the step. Its energies are shifted to count from the crystal on the other side, with the repeated cell's own field taken out. Every method takes r²SCAN's step, so they agree more than they otherwise would.", "method": "r²SCAN, with plane waves and PAW, in a fixed periodic cell of 240 sites, in which the faults lie 19 Å apart and the guest 16.1 Å from its images. The learned potential PET-MAD, which knows no charge, relaxed 20 starts, with the guest or its neighbours pushed off each site. r²SCAN relaxed every atom, from each ideal site, shaken and without symmetry. The plane waves faded out smoothly about a cutoff of 390 eV, with Gaussian smearing of 0.01 eV, and energies are taken to zero width. The k-mesh was 2×2×1, shifted off Γ. The DFT code's search for lower electronic states ran on each final structure, and included magnetic ones. HSE06 and PBEsol repeated the main sites as single points on r²SCAN's structures, at 300 and 300 eV. The structures were scaled by 0.990 for PBEsol, which brings the pure host to that functional's own volume. There is no spin–orbit coupling, and no vibration or temperature. Neighbours are listed out to 3.46 Å, or to 1.22 times the nearest one's distance if that is more.", "known_errors": "No segregation energy has been checked against a measurement. Wider or longer cells moved ten guests' energies by 0.003 eV (3%) on average, and at most by 0.019. A search with about three times the starts, and harder shakes, changed one of 32 cases drawn at random by over 0.01 eV: an interstitial H, by 0.08. None of those guests had a lone pair.", "segregation_energy_on_the_site_nearest_the_fault's_middle_eV": {"r2SCAN": 0.003, "HSE06": 0.004, "PBEsol": 0.003}, "agreement": "Every method is within 0.01 of zero.", "lowest_site_near_the_fault": {"height_ang": -5.21, "segregation_energy_eV": {"r2SCAN": 0.0, "HSE06": -0.001, "PBEsol": 0.0}}, "sites": [{"height_ang": -1.42, "segregation_energy_eV": {"r2SCAN": 0.003, "HSE06": 0.004, "PBEsol": 0.003}, "r2SCAN": {"without_the_guest": {"stacking": "hexagonal", "neighbours_ang": "4 Te at 2.842", "bader_charge_e": 0.62}, "neighbours_ang": "3 Te at 2.754, 1 Te at 2.760", "move_off_the_site_ang": 0.01, "bader_charge_e": 0.88, "gap_on_a_mesh_that_misses_the_band_edges_eV": 1.61}}, {"height_ang": 2.37, "segregation_energy_eV": {"r2SCAN": 0.011, "HSE06": 0.01, "PBEsol": 0.009}, "r2SCAN": {"without_the_guest": {"stacking": "cubic", "neighbours_ang": "4 Te at 2.840", "bader_charge_e": 0.62}, "neighbours_ang": "4 Te at 2.751", "move_off_the_site_ang": 0.0, "bader_charge_e": 0.88, "gap_on_a_mesh_that_misses_the_band_edges_eV": 1.61}}, {"height_ang": -5.21, "segregation_energy_eV": {"r2SCAN": 0.0, "HSE06": -0.001, "PBEsol": 0.0}, "r2SCAN": {"without_the_guest": {"stacking": "cubic", "neighbours_ang": "4 Te at 2.840", "bader_charge_e": 0.62}, "neighbours_ang": "4 Te at 2.750", "move_off_the_site_ang": 0.0, "bader_charge_e": 0.88, "gap_on_a_mesh_that_misses_the_band_edges_eV": 1.61}}, {"height_ang": 6.16, "segregation_energy_eV": {"r2SCAN": 0.008}, "r2SCAN": {"without_the_guest": {"stacking": "cubic", "neighbours_ang": "4 Te at 2.840", "bader_charge_e": 0.62}, "neighbours_ang": "4 Te at 2.750", "move_off_the_site_ang": 0.0, "bader_charge_e": 0.88, "gap_on_a_mesh_that_misses_the_band_edges_eV": 1.61}}, {"height_ang": -9.0, "role": "the reference", "stands_at_eV": 0.0, "r2SCAN": {"without_the_guest": {"stacking": "cubic", "neighbours_ang": "4 Te at 2.840", "bader_charge_e": 0.62}, "neighbours_ang": "4 Te at 2.750", "move_off_the_site_ang": 0.0, "bader_charge_e": 0.88, "gap_on_a_mesh_that_misses_the_band_edges_eV": 1.62}}], "clean_fault_r2SCAN": {"energy_mJ_per_m2": 4.6, "expansion_along_the_normal_ang": 0.01, "volume_for_each_site_ang3": 35.27}, "perfect_crystal_r2SCAN": {"space_group": "F-43m (216)", "unstrained_cell_to_which_the_indices_refer": {"a_ang": 6.558, "b_ang": 6.558, "c_ang": 6.558, "alpha": 90.0, "beta": 90.0, "gamma": 90.0}, "bulk_modulus_at_fixed_shape_and_sites_GPa": 40, "unstrained_gap_eV": 1.17}, "structures_r2SCAN": {"about": "The atoms are those nearest the guest, in Å from it, with z along the fault's normal.", "cell_ang": [[13.911, -8.031, 0.0], [0.0, 16.063, 0.0], [0.0, 0.0, 37.88]], "at_a_height_of_-1.42_ang": ["Li 0.000 0.000 0.000", "Te 2.242 1.296 -0.933", "Te -0.003 -2.591 -0.932", "Te -2.246 1.295 -0.931", "Te -0.002 0.000 2.760", "Cd 2.261 1.308 3.760", "Cd -0.002 -2.614 3.760", "Cd -2.266 1.307 3.759", "Cd 4.584 0.041 -0.044", "Cd 2.255 -3.991 -0.045", "Cd 2.327 3.950 -0.044", "Cd -2.258 -3.993 -0.043", "Cd -2.331 3.951 -0.044", "Cd -4.588 0.042 -0.045", "Cd -2.328 1.342 -3.725", "Cd 2.324 1.344 -3.728", "Cd -0.003 -2.687 -3.727"], "at_the_reference": ["Li 0.000 0.000 0.000", "Te 2.245 1.295 -0.916", "Te -0.001 -2.592 -0.916", "Te -2.246 1.296 -0.914", "Te -0.001 0.000 2.752", "Cd -0.001 2.611 3.757", "Cd -2.263 -1.306 3.757", "Cd 2.261 -1.306 3.757", "Cd -2.327 1.342 -3.709", "Cd 2.325 1.342 -3.712", "Cd -0.002 -2.688 -3.712", "Cd 2.328 3.951 -0.033", "Cd 4.585 0.039 -0.033", "Cd -2.259 -3.992 -0.032", "Cd 2.257 -3.993 -0.034", "Cd -4.588 0.039 -0.033", "Cd -2.330 3.953 -0.034"]}, "run_times": ["r²SCAN relaxation of the perfect crystal, in the DFT code (2 atoms): 9 s on 8 vCPUs (AMD EPYC).", "r²SCAN relaxation of a fault, with single points of it and of the perfect crystal, in the DFT code, 2 runs (20 to 36 atoms): 92 to 257 s each on 16 vCPUs (AMD EPYC).", "a search of a guest's sites and forms on the learned potential PET-MAD (240 atoms): 55 s on 16 vCPUs (Intel Xeon).", "r²SCAN runs of the wide cell without a guest, in the DFT code, 2 runs (240 atoms): 145 to 356 s each on 16 vCPUs (AMD EPYC, AMD EPYC 9755).", "r²SCAN relaxation and single point of a guest at one site, in the DFT code, 5 runs (240 atoms): 36 to 37 s each on one H100.", "HSE06 single points on r²SCAN's structures, in the DFT code (240 atoms): 216 s on one H100.", "PBEsol search for the perfect crystal's volume, in the DFT code (2 atoms): 4 s on 8 vCPUs (AMD EPYC).", "PBEsol single points on r²SCAN's structures, in the DFT code, 4 runs (240 atoms): 467 to 638 s each on 16 vCPUs (AMD EPYC 9755, Intel Xeon 6975P-C)."]}